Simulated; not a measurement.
{"formula": "AgGaSnTe4", "space_group": "I-4", "property": "infrared spectrum", "method": {"name": "r²SCAN+rVV10, from the harmonic vibrations at Γ and the Born charges, with the response to a field in r²SCAN", "program": "dft", "known_error": "In our tests of r²SCAN on 200 measured infrared and Raman lines of 41 crystals, half of the frequencies were within 1.6% and nine in ten within 7%, soft ones worst, but no intensity was compared with a measurement."}, "notes": ["By symmetry, the optical modes are 3A, seen in Raman spectra alone; and 5B + 5E, seen in both Raman and infrared spectra.", "Only a few kinds of bond are examined in naming a mode's motion, so it may also stretch others.", "The lines are at their harmonic, transverse frequencies. Stability away from Γ wasn't calculated. Intensities are areas, averaged over directions and for a mole of the formula as it's written. A relative one has the largest as 100, and is null where symmetry forbids the line. Brackets give the direction of the field that is absorbed. Only the main shares of the kinetic energy are given.", "The values leave out spin–orbit coupling.", "The remaining notes are on the crystal's structure and ground state.", "r²SCAN+rVV10 puts Cu's and Ag's filled d levels too high, so such a compound's gap is typically 0.6 to 1.1 eV too narrow, and can close.", "With spin–orbit coupling a gap in r²SCAN+rVV10 is usually too narrow, so it needn't be nearer the real one than the gap without."], "caution": "Some of these results are doubtful; see the notes after them.", "values": {"infrared_active_lines": 10, "strongest_line_cm-1": 205, "its_intensity_km_per_mol": 235, "total_intensity_km_per_mol": 788, "highest_polar_longitudinal_frequency_cm-1": 212, "lines": [{"frequency_cm-1": 43, "symmetry": "E (⊥ c)", "relative_intensity": 2, "raman_active": true, "kinetic_energy": "Te 58%, Ag 33%"}, {"frequency_cm-1": 59, "symmetry": "B (∥ c)", "relative_intensity": 5, "raman_active": true, "kinetic_energy": "Ag 40%, Te 37%, Sn 20%"}, {"frequency_cm-1": 64, "symmetry": "E (⊥ c)", "relative_intensity": 3, "raman_active": true, "kinetic_energy": "Te 55%, Sn 26%"}, {"frequency_cm-1": 89, "symmetry": "B (∥ c)", "relative_intensity": 1, "raman_active": true, "kinetic_energy": "Te 73%, Ga 23%"}, {"frequency_cm-1": 97, "symmetry": "A", "relative_intensity": null, "raman_active": true, "kinetic_energy": "Te 100%"}, {"frequency_cm-1": 121, "symmetry": "E (⊥ c)", "relative_intensity": 21, "raman_active": true, "kinetic_energy": "Te 52%, Ag 45%", "motion": "stretches Ag–Te"}, {"frequency_cm-1": 126, "symmetry": "A", "relative_intensity": null, "raman_active": true, "kinetic_energy": "Te 100%"}, {"frequency_cm-1": 132, "symmetry": "B (∥ c)", "relative_intensity": 26, "raman_active": true, "kinetic_energy": "Te 48%, Ag 44%", "motion": "stretches Ag–Te"}, {"frequency_cm-1": 138, "symmetry": "A", "relative_intensity": null, "raman_active": true, "kinetic_energy": "Te 100%"}, {"frequency_cm-1": 169, "symmetry": "B (∥ c)", "relative_intensity": 76, "raman_active": true, "kinetic_energy": "Ga 60%, Te 39%", "motion": "stretches Ga–Te"}, {"frequency_cm-1": 179, "symmetry": "E (⊥ c)", "relative_intensity": 87, "raman_active": true, "kinetic_energy": "Sn 52%, Te 46%"}, {"frequency_cm-1": 195, "symmetry": "B (∥ c)", "relative_intensity": 14, "raman_active": true, "kinetic_energy": "Sn 55%, Te 40%"}, {"frequency_cm-1": 205, "symmetry": "E (⊥ c)", "relative_intensity": 100, "raman_active": true, "kinetic_energy": "Ga 71%, Te 26%", "motion": "stretches Ga–Te"}]}, "structure": {"cell": {"a": 6.221, "c": 11.883}, "sites": [["Ag", "2a", 0, 0, 0], ["Ga", "2c", 0, 0.5, 0.25], ["Sn", "2b", 0, 0, 0.5], ["Te", "8g", 0.2374, 0.2626, 0.6422]], "relaxed_in": "r²SCAN+rVV10", "starting_structure": "a guess, made by putting other elements into another crystal's structure, and relaxing or resizing it with learned potentials"}, "ground_state": {"method": "r²SCAN+rVV10", "program": "dft", "energy_above_hull_meV_per_atom": 11, "magnetic_order": "none"}, "notes_on_the_results": {"notes": ["The second strongest line, at 179 cm⁻¹, is 87% as strong as the strongest, so a small error could make them change places.", "The Born charges, as means over directions and each element's atoms, are 1.00 for Ag, 2.58 for Ga, 2.77 for Sn and −1.59 for Te. A line's dipole needn't follow from the mean Born charges, since their principal values run from −2.34 to −0.74 for Te."]}, "run_times": {"this_property": ["r²SCAN+rVV10 finite-difference Γ-point phonons with their ground state (7 atoms, 5×5×5 k-mesh): 67 s on 16 vCPUs (AMD EPYC).", "r²SCAN DFPT permittivity and Born charges with their ground state (7 atoms, 5×5×5 k-mesh, 7×7×7 k-mesh for the density and further k-points of its own for the field's response): 85 s on 16 vCPUs (AMD EPYC).", "Together these used 41 vCPU-minutes."]}}